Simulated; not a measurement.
{"material": "Fm-3m ScAs(100) on P6₃/mmc MoSe₂(0001)", "family": "metals on semiconductors and insulators", "design": {"substrate": "MoSe2", "film": "ScAs", "fit": 1}, "method": "One abrupt interface between two stoichiometric slabs in vacuum, at 0 K, with the film strained to the substrate. Indices are on the axes of each space group's standard setting. Each crystal was relaxed beforehand in r²SCAN+rVV10 in VASP. The learned potential PET-MAD ranked its faces and endings, and with D3 chose the arrangement, and but for magnetic metals and some other magnets set the film's thinning and inner displacements and each slab's far face, which DFT holds as they are. r²SCAN+rVV10 in our DFT code (PAW, 480 eV, dipole correction) relaxed up to 6 Å on each side of the interface, and the same atoms of each slab alone, for up to three pairs of endings. The values are those of the pair with the highest work of separation less the cost of its two cuts, which is the potential's less what the bare slabs gain in DFT. Band edges are those of the unstrained bulk crystals in HSE06, plus any spin–orbit shift from r²SCAN in VASP, lined up by the atoms' potentials in each slab's middle, and followed to the interface along any field there.", "check_against_measurements": {"summary": "The barriers were compared with published measurements on 249 pairs, whatever face was measured and with a pair's two barriers related by its measured gap, and were 0.45 eV off for electrons and 0.53 for holes (root mean square), with the largest misses on wide gaps. Their differences between two substrates under one metal beat predicting none, though for electrons only narrowly without the gaps of over 5 eV, but those between two metals on one substrate didn't: they were 0.44 eV off against 0.38, though 70% of those measured at 0.2 eV or more had the right sign. The works were compared with those of 62 pairs, mostly from liquid drops on ceramics or glass and then raised by 28% (the median by which the solid metals' calculated surface energies exceed their liquids' measured surface tensions), and were 0.76 J/m² too high on average, most of all on nitrides, SiC and diamond, and their differences were worse than predicting none (1.04 against 0.54 J/m²). The dipole is unchecked. Where two metals' barriers were calculated to differ by 0.65 eV or more, the measured difference was typically a third of that, so a ranking of metals is the calculation's, and may not hold in real contacts. The 25 electron barriers that were calculated at 0.6 eV or less, with 1.5 eV or more for holes, were 0.5 eV too low on average. About a fifth of the library was added after this comparison: most of its magnets, ordered alloys and semimetals, every crystal of over 24 atoms, and those with Pr, Nd or a noble gas. Eleven electron barriers with those metals, seven of them Cr's, were then 0.77 eV off, or 0.43 without Cr on BN, which was 2.2 eV too low. Three more were stopped unfinished.", "properties": {"electron barrier": {"bar": "missed, with an error in a change of substrate of 0.63 eV, against a bar of 0.40 and 1.31 for predicting no change", "least_change_taken_as_resolved": "0.65 eV"}, "hole barrier": {"bar": "missed, with an error in a change of substrate of 0.80 eV, against a bar of 0.40 and 1.71 for predicting no change", "least_change_taken_as_resolved": "0.8 eV"}}, "failed": {"a barrier's change between two metals on one substrate": "an error of 0.44 eV, against a bar of 0.40 and 0.38 for predicting no change", "work of separation": "an error in a change of 1.04 J/m², against a bar of 0.45 and 0.54 for predicting no change"}}, "known_limit": "Against measurements of liquid metals on crystals with a gap, this method's works of separation did worse than predicting no change. They are those of ideal, clean faces, and can be many times the measured ones, above all on diamond, SiC and nitrides.", "warnings": ["Nothing tests how far the two crystals would react in time, or whether this interface could be grown. Other faces, endings or oxygen contents can give very different values."], "caution": "Some of these results are doubtful; see the notes after them.", "substrate": {"formula": "MoSe2", "space_group": "P6_3/mmc", "lattice_lengths_A": [3.31, 3.31, 13.126], "face": "(0001)", "cells_in_the_ending": 1, "outer_planes_before_relaxing": "Se, Mo at 1.7 Å", "on_the_relaxed_bare_face": "each element's outermost atom lies at a depth of 0.0 Å for Se and 1.7 Å for Mo", "hse06_gap_eV": 1.4, "r2scan_rvv10_gap_without_spin_orbit_coupling_eV": 1.0, "spin_orbit_coupling_included": true, "bare_ionisation_energy_eV": 5.4, "bare_electron_affinity_eV": 4.0}, "film": {"formula": "ScAs", "space_group": "Fm-3m", "lattice_lengths_A": [5.47, 5.47, 5.47], "face": "(100)", "cells_in_the_ending": 1, "outer_planes_before_relaxing": "ScAs, ScAs at 2.7 Å", "on_the_relaxed_bare_face": "each element's outermost atom lies at a depth of 0.0 Å for As and 0.2 Å for Sc", "note": "The lattice lengths are the unstrained crystal's, and the bare levels the strained film's.", "bare_work_function_eV": 4.32}, "fit": "3 cells of ScAs(100) on 5 of MoSe₂(0001), with [001] along [1-100], in 47.4 Å² and 90 atoms; the film is strained by +4.8% and +0.9% in the plane and −1.0% along its normal", "values": {"electron_barrier_eV": 0.38, "hole_barrier_eV": 1.02, "work_of_separation_J_per_m2": 0.37, "shortest_distance_across_A": 3.52, "interface_dipole_eV": -0.06}, "standard_errors": {}, "definitions": {"electron_barrier_eV": "The substrate's conduction edge less the Fermi level.", "hole_barrier_eV": "The Fermi level less the substrate's valence edge.", "work_of_separation_J_per_m2": "The energy to part the interface into two relaxed slabs, with the film still strained.", "shortest_distance_across_A": "The shortest distance between an atom of the substrate and one of the film.", "interface_dipole_eV": "How far joining raises the film's levels against the substrate's, from where a common vacuum level puts them."}, "search": ["the learned potential PET-MAD, with D3's dispersion, relaxed 32 placings, and has a work of separation of 0.51 J/m² for this one", "MoSe₂ ends, before relaxing and in one cell of its face, in Se, Mo at 1.7 Å", "ScAs ends, before relaxing and in one cell of its face, in ScAs, ScAs at 2.7 Å"], "other_endings": [], "bonding": "shortest distance across 3.52 Å (As–Se, the film's atom first); contacts within 1.17 times their covalent radii and 0.7 Å of both atoms' shortest: none", "structure": {"cell_A": [[0.0, 5.733, 0.0], [-8.275, -2.867, 0.0], [0.0, 0.0, 50.4]], "symbols": "Se Mo Se Se Mo Se Se Mo Se Se Mo Se Se Mo Se Se Mo Se Se Mo Se Se Mo Se Se Mo Se Se Mo Se Se Mo Se Se Mo Se Se Mo Se Se Mo Se Se Mo Se Se Mo Se Se Mo Se Se Mo Se Se Mo Se Se Mo Se Sc As Sc As Sc As Sc As Sc As Sc As Sc As Sc As Sc As Sc As Sc As Sc As Sc As Sc As Sc As", "substrate_atoms": 60, "positions_from_the_learned_potential_A": [[-4.96, 0.96, 6.64], [-6.62, 1.91, 8.29], [-4.96, 0.95, 9.94], [-6.62, 1.91, 13.23], [-4.96, 0.96, 14.89], [-6.62, 1.91, 16.54], [-4.96, 0.96, 19.79], [-6.62, 1.91, 21.45], [-4.96, 0.96, 23.11], [-6.62, 1.91, 26.32], [-4.97, 0.97, 27.98], [-6.64, 1.91, 29.62], [-1.65, 0.96, 6.64], [-3.31, 1.91, 8.29], [-1.65, 0.95, 9.94], [-3.31, 1.91, 13.23], [-1.66, 0.96, 14.89], [-3.31, 1.91, 16.54], [-1.66, 0.96, 19.79], [-3.31, 1.91, 21.45], [-1.66, 0.96, 23.11], [-3.32, 1.92, 26.32], [-1.66, 0.94, 27.97], [-3.3, 1.92, 29.63], [-3.31, 3.82, 6.64], [-4.96, -0.96, 8.29], [-3.31, 3.82, 9.94], [-4.96, -0.96, 13.23], [-3.31, 3.82, 14.89], [-4.96, -0.96, 16.54], [-3.31, 3.82, 19.79], [-4.96, -0.96, 21.45], [-3.31, 3.82, 23.11], [-4.97, -0.94, 26.33], [-3.32, 3.83, 27.98], [-4.97, -0.93, 29.64], [-6.62, -1.91, 6.64], [-8.27, -0.96, 8.29], [-6.62, -1.91, 9.94], [0.0, 1.91, 13.23], [-6.62, -1.91, 14.89], [0.0, 1.91, 16.54], [-6.62, -1.91, 19.79], [0.0, 1.91, 21.45], [-6.62, -1.91, 23.11], [-0.0, 1.9, 26.32], [-6.62, -1.91, 27.98], [-0.02, 1.88, 29.62], [-8.27, 0.96, 6.64], [-1.65, 4.78, 8.29], [-8.27, 0.95, 9.94], [-1.66, 4.78, 13.23], [0.0, 3.82, 14.89], [-1.66, 4.78, 16.54], [0.0, 3.82, 19.79], [-1.66, 4.78, 21.45], [0.0, 3.82, 23.11], [-1.66, 4.76, 26.32], [-0.0, 3.81, 27.97], [-1.65, 4.75, 29.62], [-2.27, 3.14, 43.59], [-2.27, 0.27, 43.76], [-2.27, 0.27, 41.0], [-2.27, 3.13, 40.98], [-2.27, 3.13, 38.29], [-2.27, 0.26, 38.29], [-2.27, 0.28, 35.57], [-2.27, 3.13, 35.58], [-2.27, 3.13, 32.94], [-2.27, 0.28, 32.87], [-7.79, -2.6, 43.59], [-7.78, 0.27, 43.76], [-7.78, 0.27, 41.0], [-7.79, -2.6, 40.98], [-7.78, -2.6, 38.29], [-7.78, 0.26, 38.29], [-7.78, 0.28, 35.57], [-7.79, -2.6, 35.58], [-7.78, -2.6, 32.95], [-7.78, 0.29, 32.87], [-5.03, 0.27, 43.59], [-5.03, 3.13, 43.76], [-5.03, 3.13, 41.0], [-5.03, 0.26, 40.98], [-5.03, 0.26, 38.29], [-5.03, 3.13, 38.29], [-5.03, 3.13, 35.57], [-5.03, 0.26, 35.58], [-5.02, 0.24, 32.93], [-5.02, 3.12, 32.86]], "relaxed_positions_A": [[-4.96, 0.96, 6.64], [-6.62, 1.91, 8.29], [-4.96, 0.95, 9.94], [-6.62, 1.91, 13.23], [-4.96, 0.96, 14.89], [-6.62, 1.91, 16.54], [-4.96, 0.96, 19.79], [-6.62, 1.91, 21.45], [-4.96, 0.96, 23.11], [-6.62, 1.92, 26.31], [-4.97, 0.98, 27.97], [-6.64, 1.93, 29.62], [-1.65, 0.96, 6.64], [-3.31, 1.91, 8.29], [-1.65, 0.95, 9.94], [-3.31, 1.91, 13.23], [-1.66, 0.96, 14.89], [-3.31, 1.91, 16.54], [-1.66, 0.96, 19.79], [-3.31, 1.91, 21.45], [-1.66, 0.96, 23.11], [-3.32, 1.92, 26.31], [-1.66, 0.95, 27.96], [-3.3, 1.93, 29.63], [-3.31, 3.82, 6.64], [-4.96, -0.96, 8.29], [-3.31, 3.82, 9.94], [-4.96, -0.96, 13.23], [-3.31, 3.82, 14.89], [-4.96, -0.96, 16.54], [-3.31, 3.82, 19.79], [-4.96, -0.96, 21.45], [-3.31, 3.82, 23.11], [-4.97, -0.93, 26.32], [-3.32, 3.84, 27.97], [-4.97, -0.92, 29.63], [-6.62, -1.91, 6.64], [-8.27, -0.96, 8.29], [-6.62, -1.91, 9.94], [0.0, 1.91, 13.23], [-6.62, -1.91, 14.89], [0.0, 1.91, 16.54], [-6.62, -1.91, 19.79], [0.0, 1.91, 21.45], [-6.62, -1.91, 23.11], [-0.0, 1.91, 26.31], [-6.62, -1.9, 27.97], [-0.01, 1.9, 29.62], [-8.27, 0.96, 6.64], [-1.65, 4.78, 8.29], [-8.27, 0.95, 9.94], [-1.66, 4.78, 13.23], [0.0, 3.82, 14.89], [-1.66, 4.78, 16.54], [0.0, 3.82, 19.79], [-1.66, 4.78, 21.45], [0.0, 3.82, 23.11], [-1.66, 4.78, 26.31], [-0.01, 3.82, 27.96], [-1.65, 4.77, 29.62], [-2.27, 3.13, 43.63], [-2.27, 0.26, 43.8], [-2.27, 0.26, 41.05], [-2.27, 3.12, 41.02], [-2.27, 3.12, 38.33], [-2.27, 0.26, 38.33], [-2.27, 0.26, 35.61], [-2.27, 3.12, 35.63], [-2.27, 3.12, 33.0], [-2.27, 0.27, 32.88], [-7.79, -2.6, 43.63], [-7.79, 0.26, 43.8], [-7.79, 0.26, 41.05], [-7.79, -2.61, 41.02], [-7.79, -2.61, 38.33], [-7.79, 0.26, 38.33], [-7.78, 0.26, 35.61], [-7.78, -2.61, 35.63], [-7.78, -2.61, 33.01], [-7.78, 0.27, 32.88], [-5.03, 0.26, 43.63], [-5.03, 3.13, 43.8], [-5.03, 3.13, 41.05], [-5.03, 0.26, 41.02], [-5.03, 0.26, 38.33], [-5.03, 3.12, 38.33], [-5.03, 3.12, 35.61], [-5.03, 0.25, 35.63], [-5.03, 0.22, 32.99], [-5.03, 3.1, 32.87]], "largest_force_eV_per_A": 0.023}, "notes_on_the_results": {"warnings": ["ScAs has few states at its Fermi level, which its faces, strain or doping can therefore move, and it's calculated without spin–orbit coupling."]}, "run_times": ["structure search with the learned potential PET-MAD and D3 (90 atoms): 112 s on 16 vCPUs (AMD EPYC).", "r²SCAN+rVV10 potentials and edges of a bulk crystal in our DFT code (6 atoms): 5 s on 16 vCPUs (AMD EPYC).", "HSE06 band edges of a bulk crystal in our DFT code (6 atoms): 9 s on 16 vCPUs (AMD EPYC).", "r²SCAN+rVV10 relaxation of a slab in our DFT code, 3 runs (30 to 90 atoms): 19 to 284 s each on 16 vCPUs (AMD EPYC, Intel Xeon).", "r²SCAN+rVV10 single point of a slab in our DFT code, 2 runs (60 to 90 atoms): 79 to 308 s each on 60 vCPUs (Intel Xeon).", "r²SCAN+rVV10 single point of a slab in our DFT code (30 atoms): 54 s on 16 vCPUs (AMD EPYC)."]}